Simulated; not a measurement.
{"reaction": "Ir(hfac)(CO) + CH4 → IrH(hfac)(CH3)(CO)", "what": "Oxidative addition in the gas: the metal inserts into the C–H bond of CH4.", "abbreviations": {"hfac": "hexafluoroacetylacetonate, C5HO2F6"}, "about": "One reaction of two uncharged molecules in the gas. The first is a precursor for atomic layer or chemical vapour deposition, a fragment of one or the product of its earlier exchanges, and the other a co-reactant, etchant, by-product or radical that it may meet. Such reactions run where doses overlap, and are only analogues of those on a surface. The reaction was listed by rule, so the same pair may react faster in another way, and its molecules may never have been made. Each is taken as a monomer, though some, such as BH3 and many of Al's, dimerise. Formulas show which atoms are joined, and no multiple bonds.", "method": {"program": "PySCF 2.15.1, in Gaussian basis sets with density fitting. Elements beyond Kr have scalar-relativistic core potentials, and lighter ones no relativity.", "search": "The learned potential OrbMol-v2 searched each molecule's shapes, conformers and spins. It sought the path from random guesses with the bonds half made, and by drawing the free molecules together, and followed each saddle down on both sides. Isomers of one complex are taken to interconvert freely.", "structures": "The lowest few forms of each molecule and the lowest path's saddles were relaxed in ωB97X-D3(BJ), in def2-TZVP with def2-SVP on C and H. So were that path's intermediates, and the reactants' complex and the deepest one where the potential binds them by over 34 kJ/mol, in one whole spin. That functional also gave the harmonic vibrations (by finite differences), the dipoles, the Mayer bond orders and the Hirshfeld charges, whose free atoms are spherical, spin-restricted Hartree–Fock ones.", "energies": "Single points on those structures in def2-TZVPD, with no counterpoise correction. ωB97M-V is the main method, and each molecule has the spin that is lowest in it. Open shells are unrestricted, and so is a singlet saddle, pair's complex or molecule with a partly filled d shell, where ωB97X-D3(BJ) finds that lower. Those states were tested for stability only in that functional, from which the others start. The d⁰ molecules of Cr, Ru and Os were tested too, unless a doubt says otherwise, but are taken as open shells only where all four functionals prefer that by 8 kJ/mol or more, since exact exchange favours it. Other singlet molecules are restricted and untested. r²SCAN has no exact exchange, and usually puts barriers too low. Spin–orbit coupling is left out, but for the levels of free O, OH and halogen atoms, which are from separate first-order PBE0 runs in our DFT code.", "thermal_terms": "Ideal gases at 1 bar, of rigid rotors with unscaled harmonic vibrations, each in one conformer. The entropy of modes under about 100 cm⁻¹ is damped by Grimme's formula. All the methods share these terms.", "rates": "Transition-state theory from the free reactants over each saddle, with Eckart's tunnelling. That is in series with their meeting, as hard spheres 5 Å across, and with the products' parting, by detailed balance with such a meeting (or for a single product, with its falling apart at kT/h). They're forward rates, in the limit of high pressure, with any complex in a steady state. An error of 10 kJ/mol changes one eightfold at 300 °C. The shared entropies' error can be tenfold too, and isn't in the spread."}, "known_errors": ["Against measurements on small molecules, ωB97M-V missed three of our five marks. Its reaction enthalpies are off by 7 kJ/mol on average (8%) in 27 cases with no transition metal, which passed, and by 20 (24%) in 14 with one, which missed. Its 16 rates of abstraction are off threefold on average, which passed. Its 12 other rates are off twentyfold, and their changes between like cases by 106%, which missed. The worst are its only two of transition metals: Ti(NMe2)4 with NH3 is ten million times too slow, for no known reason, and Fe(CO)4 with H2, which changes spin, 20,000 times too fast. Its 20 activation energies are off by 7 kJ/mol (42%), which missed. In that order CCSD(T), which lacks that Ti case, is off by 6%, 16%, elevenfold, eightfold and 21%. Four more cases have no calculated rate. Nearly all the rates are of silanes and germanes, and none is of Mo, W, Ru, Rh or Ir, nor of an exchange between centres, a silylation, an addition to an oxo or a transfer of O.", "In 47 random cases with a rate, most of them small, a separate search from other random starts gave one over ten times higher in 1 (2%), by 300,000 times, and over ten times lower in 2.", "DFT refines only the potential's lowest saddle for a stage, unless that fails. "], "molecules": {"Ir(hfac)(CO)": {"spin": "singlet", "charges_e": ["Ir +0.16"], "dipole_D": 1.16, "symmetry_number": 1}, "CH4": {"spin": "singlet", "reacting_bonds": ["C–H 1.10 Å, order 1.00"], "dipole_D": 0.0, "symmetry_number": 12}, "IrH(hfac)(CH3)(CO)": {"spin": "singlet", "reacting_bonds": ["Ir–C 2.05 Å, order 1.01", "Ir–H 1.53 Å, order 0.97"], "charges_e": ["Ir +0.28"], "dipole_D": 0.55, "symmetry_number": 1}}, "the_parted_bond_in_the_product": "C–H 2.55 Å, order 0.03", "reaction_enthalpy_at_298_K_kJ_mol": {"ωB97M-V": -126.5, "PW6B95-D3(BJ)": -115.5, "PBE0-D3(BJ)": -129.9, "r²SCAN-D4": -134.8, "range": "19.3 kJ/mol, 15% of their mean size", "signs": "agree"}, "of_which_zero_point_kJ_mol": 1.5, "reaction_entropy_at_298_K_J_mol_K": -133.2, "ωB97M-V_reaction_free_energy_at_1_bar_kJ_mol": {"100 °C": -76.4, "200 °C": -62.8, "300 °C": -49.4, "400 °C": -36.2}, "paths": [{"whole_spin": "singlet", "tries": 88, "path": "The lowest found. A lower one may exist.", "stages": [{"no_barrier": "On the potential the free reactants can fall together into an intermediate with both the old and the new bonds with no barrier. ωB97X-D3(BJ) single points at 20 places on that approach, from +3 to -101 kJ/mol over those molecules in their lowest spins, show none over 4 kJ/mol, though one between two of them wouldn't show, and that functional and basis tend to bind more than ωB97M-V does."}, {"saddle_between": "an intermediate with both the old and the new bonds and the product, by descents on the potential, whose saddle is like this one", "imaginary_mode_cm-1": "616i", "enthalpy_over_the_free_reactants_at_298_K_kJ_mol": {"ωB97M-V": -91.8, "PW6B95-D3(BJ)": -85.3, "PBE0-D3(BJ)": -99.9, "r²SCAN-D4": -101.3, "range": "16.0 kJ/mol, 17% of their mean size", "signs": "agree"}, "of_which_zero_point_kJ_mol": -0.2, "entropy_at_298_K_J_mol_K": -137.2, "parting": ["C–H 1.43 Å, order 0.37"], "forming": ["Ir–C 2.16 Å, order 0.68", "Ir–H 1.59 Å, order 0.65"], "charge_on_the_first_reactants_atoms_e": -0.09, "structure_Å": "Ir 0.00 0.00 0.00; C -1.71 0.66 -0.08; O -2.77 1.09 -0.13; O -0.46 -1.61 -1.19; C 0.34 -2.51 -1.56; C 1.70 -2.64 -1.28; H 2.25 -3.48 -1.70; C 2.38 -1.74 -0.46; O 1.93 -0.72 0.13; C 3.88 -1.97 -0.17; F 4.07 -2.15 1.15; F 4.59 -0.89 -0.54; F 4.37 -3.04 -0.81; C -0.35 -3.57 -2.45; F -1.31 -4.20 -1.75; F 0.51 -4.50 -2.89; F -0.91 -2.99 -3.52; C 0.53 1.25 1.68; H -0.07 0.70 2.42; H 1.60 1.11 1.88; H 0.50 1.49 0.27; H 0.28 2.32 1.78"}], "lowest_complexes_found": [{"what": "an intermediate with both the old and the new bonds", "enthalpy_over_the_free_reactants_at_298_K_kJ_mol": {"ωB97M-V": -92.3, "PW6B95-D3(BJ)": -87.7, "PBE0-D3(BJ)": -97.2, "r²SCAN-D4": -95.9, "range": "9.5 kJ/mol, 10% of their mean size", "signs": "agree"}, "entropy_at_298_K_J_mol_K": -131.1, "parting": ["C–H 1.18 Å, order 0.69"], "forming": ["Ir–C 2.33 Å, order 0.37", "Ir–H 1.75 Å, order 0.35"], "charge_on_the_first_reactants_atoms_e": -0.15}]}], "rates": {"°C": [100, 200, 300, 400], "log10_rate_constant_cm3_per_molecule_and_s": {"ωB97M-V": [-9.3, -9.2, -9.2, -9.1], "PW6B95-D3(BJ)": [-9.3, -9.2, -9.2, -9.1], "PBE0-D3(BJ)": [-9.3, -9.2, -9.2, -9.1], "r²SCAN-D4": [-9.3, -9.2, -9.2, -9.1], "range": [0.0, 0.0, 0.0, 0.0]}, "ωB97M-V_log10_chance_per_collision": [0.0, 0.0, 0.0, 0.0], "ωB97M-V_limited_at_300_°C_by": "the reactants' meeting, so this is only a ceiling, and the need to line up can make the real rate far lower", "ωB97M-V_tunnelling_factor_at_the_highest_saddle": [1.0, 1.0, 1.0, 1.0]}, "doubts": ["A single product has to lose its energy in collisions, so at a reactor's low pressure the rate can be far lower, or the product may fall apart in another way.", "Some of these results are doubtful; see the notes after them."], "notes_on_the_results": {"doubts": ["Its highest saddle lies below the free reactants in electronic energy, where transition-state theory overstates the rate."]}, "run_times": ["search over shapes, conformers and spins, with the learned potential OrbMol-v2, 3 runs (5 to 22 atoms): 9 to 150 s each on 4 vCPUs (AMD EPYC, Intel Xeon).", "ωB97X-D3(BJ) relaxations and vibrations, and single points in four functionals, in PySCF (17 atoms): 5,385 s on 16 vCPUs (Intel Xeon).", "ωB97X-D3(BJ) relaxations and vibrations, and single points in four functionals, in PySCF (5 atoms): 15 s on 4 vCPUs (AMD EPYC).", "ωB97X-D3(BJ) relaxations and vibrations, and single points in four functionals, in PySCF (22 atoms): 6,081 s on 32 vCPUs (AMD EPYC).", "search for a reaction's path, with the learned potential OrbMol-v2 (22 atoms): 490 s on 16 vCPUs (Intel Xeon).", "ωB97X-D3(BJ) single points along a path, in PySCF (22 atoms): 2,661 s on 32 vCPUs (AMD EPYC).", "ωB97X-D3(BJ) saddle search and vibrations, and single points in four functionals, in PySCF (22 atoms): 4,090 s on 32 vCPUs (Intel Xeon).", "ωB97X-D3(BJ) relaxation of a complex, its vibrations, and single points in four functionals, in PySCF (22 atoms): 3,398 s on 32 vCPUs (AMD EPYC)."]}